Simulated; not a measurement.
{"property": "how strain changes a point defect's energies", "host": "monoclinic HfO2", "formula": "HfO2", "defect": "W on a site of Hf paired with Y on a site of Hf", "symbol": "W_Hf–Y_Hf", "method": "Plane-wave PAW DFT, in a supercell of 144 sites with one k-point away from Γ, Gaussian smearing of 0.01 eV and no symmetry, at 0 K and without vibrations, dispersion or spin–orbit coupling. Each charge starts from its own lowest site, structure and spin, which a search of many sites, rebonded shapes and random moves had found in r²SCAN and HSE06, without strain and with an older build. HSE06 relaxed the atoms to 0.005 eV/Å without strain, and to 0.01 at each strain of the series. DD-r²SCAN and r²SCAN each moved the atoms again, without strain. Each method has its own lattice and elastic constants, and its cutoff's middle is 510 eV in HSE06, 570 eV in DD-r²SCAN and 570 eV in r²SCAN. DD-r²SCAN is a dielectric-dependent global hybrid on r²SCAN, whose 22.0% of exact exchange is the inverse of r²SCAN's optical permittivity. Each relaxed cell was searched for lower electronic states, with an open shell's net spin held. A strained one starts from the unstrained structure and magnetic order, so another form may come lower under strain. Dipoles come from the stress less the perfect supercell's, averaged over the defect's own symmetry. Charged formation energies have Kumagai and Oba's correction, with r²SCAN's static permittivity and its slope in the strain. Their dipoles take the band edge's own slope, in place of the program's estimated offset.", "known_error": "Against measurements, and as a share of their mean size, HSE06 missed the volumes of 12 dopants in Si, Ge, GaAs and diamond by 20% on average, the pressure shifts of 16 levels in Si, Ge, GaAs and InP by 19%, and the traceless dipoles of 6 defects in Si and diamond by 26%, with every clear sign right. Most of those levels' shifts are largely the band's own. No other host was checked, and so no oxide or nitride.", "definitions": "Strain and stress are positive in tension. The conventional cell's a lies along x and its b in the plane of x and y, and tensors are listed as xx, yy, zz, yz, xz and xy. The elastic dipole is minus the formation energy's slope in the strain, with the atoms' chemical potentials fixed. The relaxation volume is that energy's slope in the pressure, where 1 Å³ is 6.24 meV/GPa. It's the crystal's change of volume at a fixed number of sites. An atom's listed neighbours are only its nearest, and may leave out bonds that are over about a tenth longer. A charged defect's values depend on where its electrons go, and have the Fermi level tied to the valence band's top unless they name the conduction band. Where a strain splits either edge, dipoles and slopes take its mean, while the series takes the highest valence state and the lowest conduction one. Under biaxial strain the crystal is a film on the named plane with a free face, and under uniaxial stress a bar along the named direction with free sides, both by linear elasticity. The values hold only for the printed form and its copies under the host's symmetry. Any form on an unlike site or along an unlike bond wasn't strained, though it can lie close in energy and have slopes of the other sign.", "notes": ["By the search it can also take the charge -2, at which it wasn't strained.", "All the methods share a supercell and k-point that needn't have the host's symmetry. Where an unpaired electron has nearly equal orbitals to choose from, that can pick one or turn the dipole."], "host_crystal": {"space_group": "P2_1/c", "a_b_c_Å": {"HSE06": [5.127, 5.174, 5.302], "DD-r²SCAN": [5.102, 5.164, 5.274], "r²SCAN": [5.113, 5.182, 5.295]}, "β_in_HSE06_degrees": 99.6, "volume_per_atom_Å3": {"HSE06": 11.56, "DD-r²SCAN": 11.42, "r²SCAN": 11.53}, "bulk_modulus_GPa": {"HSE06": 209, "DD-r²SCAN": 202, "r²SCAN": 195}, "elastic_constants_in_HSE06_GPa": {"C11": 358, "C12": 180, "C13": 107, "C15": 45, "C22": 421, "C23": 174, "C25": -9, "C33": 305, "C35": 2, "C44": 97, "C46": -11, "C55": 101, "C66": 141}, "band_gap_eV": {"HSE06": 5.72, "DD-r²SCAN": 6.59, "r²SCAN": 4.59}, "gap_under_pressure_meV_per_GPa": {"HSE06": 0.4, "DD-r²SCAN": 7.8, "r²SCAN": 5.4}, "dipole_to_add_per_unit_charge_for_the_conduction_band_in_HSE06_eV": [0.9, 1.7, -2.1, 0.0, -2.7, 0.0]}, "states": [{"charge": 1, "net_spin_μB": 0, "structure_in_HSE06": {"point_group_within_0.1_Å": "1", "in_words": "One W has 7 O at 1.84 to 2.23 Å, and lies on a site of Hf, which in the perfect crystal has 7 neighbours at a mean 2.15 Å. One Y has 7 O at 2.15 to 2.37 Å, and lies on a site of Hf, which in the perfect crystal has 7 neighbours at a mean 2.15 Å.", "nearest_atoms_Å": ["W -1.22 0.22 -1.12", "Y 1.22 -0.21 1.12", "O 0.26 -0.86 -0.95", "O -0.11 1.57 -1.76", "O -0.67 0.80 0.64", "O -1.88 -1.18 -2.40", "O -2.80 1.21 -0.27", "O -2.29 1.18 -2.70", "O 0.03 -1.85 1.83", "O 1.94 1.29 2.57", "O -2.29 -1.33 0.08", "O 2.77 -1.42 0.01", "O 2.36 1.35 -0.15", "O 2.40 -1.35 2.78"]}, "Bader_charges_and_volumes_in_HSE06": "W +3.22 e and 8.7 Å³; Y +2.27 e and 11.5 Å³; the perfect host's Hf +2.77 e and 9.8 Å³; the perfect host's O -1.39 e and 12.5 Å³", "elastic_dipole_eV": {"HSE06": [0.3, 2.9, 3.2, -1.4, 1.5, 0.2], "DD-r²SCAN": [-0.3, 3.2, 1.5, -1.4, 1.9, 0.2], "r²SCAN": [0.5, 3.8, 2.2, -1.4, 1.8, 0.2]}, "relaxation_volume_Å3": {"HSE06": 1.3, "DD-r²SCAN": 0.3, "r²SCAN": 1.0}, "relaxation_volume_with_the_Fermi_level_at_the_conduction_band_Å3": {"HSE06": 1.4, "DD-r²SCAN": 1.5, "r²SCAN": 1.8}, "slopes_of_the_formation_energy": {"meV_per_%_of_biaxial_strain": {"(0 0 1)": {"HSE06": 3, "DD-r²SCAN": -8, "r²SCAN": -16}}, "meV_per_%_of_strain_under_uniaxial_stress": {"[1 0 0]": {"HSE06": 20, "DD-r²SCAN": 27, "r²SCAN": 21}}}}, {"charge": 0, "net_spin_μB": 1, "structure_in_HSE06": {"point_group_within_0.04_Å": "1", "in_words": "One W has 7 O at 1.92 to 2.22 Å, and lies on a site of Hf, which in the perfect crystal has 7 neighbours at a mean 2.15 Å. One Y has 7 O at 2.15 to 2.35 Å, and lies on a site of Hf, which in the perfect crystal has 7 neighbours at a mean 2.15 Å. The largest moments, in μB, are 0.76 on W.", "nearest_atoms_Å": ["W -1.23 0.22 -1.10", "Y 1.22 -0.21 1.09", "O 0.30 -0.93 -0.93", "O -0.10 1.62 -1.80", "O -0.63 0.85 0.66", "O -1.84 -1.26 -2.48", "O -2.82 1.25 -0.20", "O -2.32 1.18 -2.69", "O 0.02 -1.84 1.84", "O -2.30 -1.33 0.08", "O 1.95 1.29 2.57", "O 2.81 -1.41 0.02", "O 2.38 1.36 -0.16", "O 2.41 -1.34 2.78"]}, "Bader_charges_and_volumes_in_HSE06": "W +2.87 e and 9.8 Å³; Y +2.27 e and 11.5 Å³", "elastic_dipole_eV": {"HSE06": [2.8, 2.5, 2.5, -0.5, 0.3, 0.3], "DD-r²SCAN": [3.2, 3.0, 2.8, -0.6, 0.4, 0.2], "r²SCAN": [3.5, 3.4, 2.9, -0.6, 0.4, 0.2]}, "relaxation_volume_Å3": {"HSE06": 2.0, "DD-r²SCAN": 2.3, "r²SCAN": 2.6}, "slopes_of_the_formation_energy": {"meV_per_%_of_biaxial_strain": {"(0 0 1)": {"HSE06": -29, "DD-r²SCAN": -35, "r²SCAN": -40}}, "meV_per_%_of_strain_under_uniaxial_stress": {"[1 0 0]": {"HSE06": -14, "DD-r²SCAN": -16, "r²SCAN": -17}}}}, {"charge": -1, "net_spin_μB": 2, "structure_in_HSE06": {"point_group_within_0.04_Å": "1", "in_words": "One W has 7 O at 1.99 to 2.19 Å, and lies on a site of Hf, which in the perfect crystal has 7 neighbours at a mean 2.15 Å. One Y has 7 O at 2.16 to 2.37 Å, and lies on a site of Hf, which in the perfect crystal has 7 neighbours at a mean 2.15 Å. The largest moments, in μB, are 1.52 on W.", "nearest_atoms_Å": ["W -1.25 0.20 -1.08", "Y 1.24 -0.19 1.08", "O 0.41 -0.91 -0.93", "O -0.58 0.91 0.66", "O -0.02 1.68 -1.83", "O -1.85 -1.28 -2.53", "O 0.04 -1.82 1.84", "O -2.87 1.30 -0.13", "O -2.29 -1.34 0.08", "O -2.33 1.20 -2.69", "O 1.98 1.31 2.57", "O 2.87 -1.40 0.03", "O 2.43 1.38 -0.15", "O 2.43 -1.32 2.78"]}, "Bader_charges_and_volumes_in_HSE06": "W +2.49 e and 11.2 Å³; Y +2.26 e and 11.5 Å³", "elastic_dipole_eV": {"HSE06": [8.8, 4.6, 2.9, 0.6, -0.6, 1.7], "DD-r²SCAN": [10.2, 5.4, 4.6, 0.5, -0.6, 1.8], "r²SCAN": [9.7, 5.4, 4.2, 0.5, -0.6, 1.7]}, "relaxation_volume_Å3": {"HSE06": 4.3, "DD-r²SCAN": 5.7, "r²SCAN": 5.5}, "relaxation_volume_with_the_Fermi_level_at_the_conduction_band_Å3": {"HSE06": 4.2, "DD-r²SCAN": 4.4, "r²SCAN": 4.7}, "slopes_of_the_formation_energy": {"meV_per_%_of_biaxial_strain": {"(0 0 1)": {"HSE06": -110, "DD-r²SCAN": -114, "r²SCAN": -112}}, "meV_per_%_of_strain_under_uniaxial_stress": {"[1 0 0]": {"HSE06": -70, "DD-r²SCAN": -80, "r²SCAN": -75}}}}], "levels": [{"transition": "(+1/0)", "above_the_valence_band_eV": {"HSE06": 3.05, "DD-r²SCAN": 3.4, "r²SCAN": 2.46}, "growth_of_its_distance_from_the_valence_band_meV_per_GPa": {"HSE06": 4, "DD-r²SCAN": 12, "r²SCAN": 10}, "growth_of_its_distance_from_the_conduction_band_meV_per_GPa": {"HSE06": -4, "DD-r²SCAN": -5, "r²SCAN": -5}}, {"transition": "(0/-1)", "above_the_valence_band_eV": {"HSE06": 3.71, "DD-r²SCAN": 4.05, "r²SCAN": 3.03}, "growth_of_its_distance_from_the_valence_band_meV_per_GPa": {"HSE06": 14, "DD-r²SCAN": 21, "r²SCAN": 18}, "growth_of_its_distance_from_the_conduction_band_meV_per_GPa": {"HSE06": -14, "DD-r²SCAN": -14, "r²SCAN": -13}}], "agreement_of_the_methods": "Each of the defect's volumes and slopes has 3 methods. Of the 15 that aren't close to zero, they differ on the sign of 1 (the biaxial slope for the charge +1 on (0 0 1)), and their range is a median 24% of the largest size. They agree on the order of the charges' volumes.", "series_in_HSE06": {"hydrostatic_pressure": {"volume_change_%": [-1.5, 0.0, 1.5], "pressure_GPa": [3.05, 0.0, -3.16], "band_gap_eV": [5.732, 5.718, 5.723], "charge_+1": {"change_in_formation_energy_meV": [9, 0, -40], "the_same_at_the_conduction_band_meV": [23, 0, -35], "mean_distance_from_W_to_its_5_nearest_O_Å": [1.941, 1.938, 1.935], "mean_distance_from_Y_to_its_7_nearest_O_Å": [2.251, 2.262, 2.274]}, "charge_0": {"change_in_formation_energy_meV": [37, 0, -39], "mean_distance_from_W_to_its_5_nearest_O_Å": [2.001, 2.003, 2.006], "mean_distance_from_Y_to_its_7_nearest_O_Å": [2.25, 2.261, 2.274]}, "charge_-1": {"change_in_formation_energy_meV": [94, 0, -76], "mean_distance_from_W_to_its_7_nearest_O_Å": [2.1, 2.108, 2.118], "mean_distance_from_Y_to_its_7_nearest_O_Å": [2.25, 2.261, 2.273]}, "(+1/0)_above_the_valence_band_eV": [3.078, 3.05, 3.05], "(0/-1)_above_the_valence_band_eV": [3.768, 3.711, 3.675]}, "biaxial_strain_on_(0 0 1)": {"strain_%": [-2.0, -1.0, 0.0, 1.0, 2.0], "stress_GPa": [-8.91, -4.41, 0.0, 4.24, 8.28], "volume_change_per_unit_strain": 1.08, "band_gap_eV": [5.882, 5.782, 5.718, 5.67, 5.63], "rise_of_the_valence_top_beyond_its_mean_slope_meV": [-37, -8, 0, -7, -28], "charge_+1": {"change_in_formation_energy_meV": [-85, -20, 0, -15, -64], "the_same_at_the_conduction_band_meV": [78, 43, 0, -64, -152], "mean_distance_from_W_to_its_5_nearest_O_Å": [1.92, 1.93, 1.938, 1.945, 1.951], "mean_distance_from_Y_to_its_7_nearest_O_Å": [2.246, 2.253, 2.262, 2.271, 2.281]}, "charge_0": {"change_in_formation_energy_meV": [35, 24, 0, -33, -73], "mean_distance_from_W_to_its_5_nearest_O_Å": [1.984, 1.994, 2.003, 2.012, 2.021], "mean_distance_from_Y_to_its_7_nearest_O_Å": [2.246, 2.253, 2.261, 2.27, 2.28]}, "charge_-1": {"change_in_formation_energy_meV": [230, 112, 0, -106, -205], "mean_distance_from_W_to_its_7_nearest_O_Å": [2.093, 2.1, 2.108, 2.117, 2.125], "mean_distance_from_Y_to_its_7_nearest_O_Å": [2.246, 2.253, 2.261, 2.269, 2.279]}, "(+1/0)_above_the_valence_band_eV": [3.17, 3.094, 3.05, 3.032, 3.04], "(0/-1)_above_the_valence_band_eV": [3.906, 3.8, 3.711, 3.638, 3.58]}, "uniaxial_stress_along_[1 0 0]": {"strain_%": [-1.0, 0.0, 1.0], "stress_GPa": [-2.48, 0.0, 2.59], "volume_change_per_unit_strain": 0.49, "band_gap_eV": [5.737, 5.718, 5.7], "charge_+1": {"change_in_formation_energy_meV": [-24, 0, 17], "the_same_at_the_conduction_band_meV": [-5, 0, -2], "mean_distance_from_W_to_its_5_nearest_O_Å": [1.938, 1.938, 1.939], "mean_distance_from_Y_to_its_7_nearest_O_Å": [2.259, 2.262, 2.265]}, "charge_0": {"change_in_formation_energy_meV": [13, 0, -15], "mean_distance_from_W_to_its_5_nearest_O_Å": [2.002, 2.003, 2.005], "mean_distance_from_Y_to_its_7_nearest_O_Å": [2.259, 2.261, 2.264]}, "charge_-1": {"change_in_formation_energy_meV": [70, 0, -70], "mean_distance_from_W_to_its_7_nearest_O_Å": [2.106, 2.108, 2.111], "mean_distance_from_Y_to_its_7_nearest_O_Å": [2.258, 2.261, 2.264]}, "(+1/0)_above_the_valence_band_eV": [3.086, 3.05, 3.018], "(0/-1)_above_the_valence_band_eV": [3.768, 3.711, 3.656]}}, "run_times": ["HSE06 relaxation and search for lower states of the perfect supercell, in the DFT code (144 atoms): 42 s on one H200.", "HSE06 relaxation and search for lower states, in the DFT code, 3 runs (144 atoms): 43 to 66 s each on one H100.", "HSE06 relaxations and searches for lower states under strain of the perfect supercell, in the DFT code, 2 runs (144 atoms): 76 to 92 s each on one H200.", "HSE06 relaxations and searches for lower states under strain of the perfect supercell, in the DFT code (144 atoms): 138 s on one H100.", "HSE06 relaxations and searches for lower states under strain, in the DFT code, 3 runs (144 atoms): 307 to 378 s each on one H100.", "DD-r²SCAN relaxation and search for lower states of the perfect supercell, in the DFT code (144 atoms): 56 s on one H200.", "DD-r²SCAN relaxation and search for lower states, in the DFT code, 3 runs (144 atoms): 65 to 79 s each on one H100.", "r²SCAN relaxation and search for lower states of the perfect supercell, in the DFT code (144 atoms): 178 s on 16 vCPUs (AMD EPYC).", "r²SCAN relaxation and search for lower states, in the DFT code, 3 runs (144 atoms): 262 to 473 s each on 16 vCPUs (AMD EPYC 9755, Intel Xeon 6975P-C)."]}